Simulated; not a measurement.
{"material": "amorphous La₄₀Si₃₆Al₂₄ oxide", "family": "silicate, aluminate and oxynitride glasses", "design": {"Al": 24, "Mg": 0, "Sr": 0, "La": 40, "Y": 0, "Sc": 0, "Ta": 0, "Ti": 0, "nitrogen": 0}, "nominal_atomic_percent": {"La": 14.93, "Si": 13.43, "Al": 8.96, "O": 62.69}, "method": "One small cell of this glass, which a learned potential quenched from the melt. r²SCAN in the DFT code relaxed the atoms without spin, in a cell whose volume the potential had set, and HSE06 was run on the result. A gap lies between a cell's highest filled and lowest empty levels at Γ, so tail and defect states count. The formation energy is from the elements' crystals and O₂ and N₂ molecules, with no correction. The quench is many orders of magnitude faster than any real melt's, and the glass has no hydrogen or pores, so a deposited film may be denser or lighter. This composition may crystallise or unmix when it is really melted.", "check_against_measurements": "None of these values has been checked against measurements.", "atoms_in_the_cell": {"Al": 7, "La": 11, "O": 49, "Si": 11}, "shows_crystalline_order": false, "formation_energy_ev_per_atom": -3.327, "r2scan_gap_ev": 4.224, "hse06_gap_ev": 5.587, "relaxation": {"converged": true, "steps": 6, "energy_change_ev": -0.085, "largest_force_left_ev_per_angstrom": 0.042}, "structure_from_the_learned_potential": {"cubic_cell_side_angstrom": 10.375, "positions_angstrom": {"Al": [[5.345, 1.19, 6.354], [5.134, 5.086, 4.169], [4.629, 8.737, 5.141], [8.831, 1.865, 2.377], [0.64, 7.067, 7.338], [9.618, 8.374, 5.04], [0.405, 5.662, 1.614]], "La": [[7.796, 9.656, 8.13], [4.541, 1.534, 10.25], [2.192, 6.48, 4.875], [2.333, 0.042, 7.294], [3.502, 4.208, 7.54], [2.613, 2.541, 3.834], [8.01, 5.651, 6.928], [9.081, 1.597, 5.749], [0.556, 9.589, 0.823], [6.498, 5.027, 0.956], [6.993, 9.541, 1.626]], "O": [[6.773, 7.056, 2.131], [8.182, 2.854, 1.076], [0.864, 4.429, 0.506], [8.057, 5.754, 9.737], [9.138, 0.252, 1.831], [3.835, 4.42, 5.117], [8.379, 7.947, 3.923], [1.716, 0.624, 4.993], [4.209, 5.328, 0.795], [8.978, 4.07, 5.35], [7.043, 1.199, 6.766], [6.587, 6.02, 4.672], [0.725, 1.89, 10.306], [1.584, 8.417, 6.825], [4.391, 7.261, 6.104], [5.942, 8.631, 4.019], [5.186, 9.517, 0.085], [9.717, 7.22, 8.483], [8.846, 2.485, 8.883], [1.742, 5.713, 7.2], [3.132, 8.823, 4.268], [6.714, 7.699, 7.38], [9.147, 9.705, 6.073], [4.25, 6.309, 3.212], [4.332, 7.674, 8.765], [1.169, 4.308, 4.503], [9.905, 6.869, 5.931], [6.273, 3.198, 9.749], [10.136, 7.04, 0.73], [10.027, 2.565, 3.468], [7.537, 1.73, 3.62], [5.785, 3.766, 3.149], [9.644, 5.152, 2.858], [0.611, 8.676, 3.976], [5.479, 1.324, 2.063], [2.751, 9.744, 9.646], [0.612, 1.877, 7.497], [5.516, 5.48, 7.688], [1.931, 6.171, 2.325], [1.932, 0.06, 2.469], [4.676, 9.945, 6.369], [2.83, 3.137, 9.49], [8.169, 8.439, 10.212], [5.048, 1.777, 4.678], [9.98, 0.02, 9.046], [3.344, 7.797, 0.938], [2.671, 2.666, 1.591], [7.13, 0.789, 10.008], [4.217, 1.897, 7.507]], "Si": [[7.623, 2.325, 9.996], [5.211, 7.071, 7.516], [9.991, 4.137, 4.065], [5.968, 2.135, 3.375], [3.911, 8.639, 10.024], [6.92, 7.338, 3.729], [1.836, 9.749, 3.923], [10.261, 1.613, 8.916], [1.774, 3.139, 0.33], [8.984, 7.06, 9.936], [3.461, 6.363, 1.756]]}}, "structure_relaxed_by_dft": {"cubic_cell_side_angstrom": 10.375, "positions_angstrom": {"Al": [[5.339, 1.213, 6.355], [5.134, 5.089, 4.187], [4.631, 8.762, 5.14], [8.82, 1.874, 2.381], [0.662, 7.061, 7.337], [9.623, 8.379, 5.052], [0.414, 5.647, 1.594]], "La": [[7.818, 9.667, 8.126], [4.514, 1.529, 10.268], [2.22, 6.492, 4.887], [2.313, 0.037, 7.31], [3.512, 4.238, 7.603], [2.583, 2.547, 3.835], [8.019, 5.681, 6.956], [9.088, 1.6, 5.736], [0.535, 9.588, 0.829], [6.527, 5.015, 0.968], [6.964, 9.545, 1.634]], "O": [[6.792, 7.055, 2.133], [8.158, 2.85, 1.079], [0.822, 4.412, 0.462], [8.069, 5.781, 9.722], [9.12, 0.255, 1.847], [3.833, 4.448, 5.155], [8.374, 7.955, 3.944], [1.71, 0.623, 4.995], [4.241, 5.291, 0.766], [8.951, 4.089, 5.339], [7.048, 1.22, 6.758], [6.584, 6.028, 4.681], [0.699, 1.868, 10.323], [1.593, 8.402, 6.785], [4.386, 7.282, 6.103], [5.938, 8.626, 4.008], [5.181, 9.509, 0.06], [9.721, 7.25, 8.475], [8.826, 2.446, 8.897], [1.774, 5.719, 7.205], [3.139, 8.846, 4.249], [6.722, 7.728, 7.355], [9.166, 9.715, 6.095], [4.261, 6.279, 3.196], [4.345, 7.652, 8.759], [1.152, 4.307, 4.54], [9.919, 6.854, 5.929], [6.265, 3.187, 9.741], [10.172, 7.037, 0.71], [10.022, 2.584, 3.461], [7.523, 1.713, 3.625], [5.798, 3.774, 3.16], [9.659, 5.162, 2.853], [0.619, 8.675, 3.978], [5.472, 1.342, 2.066], [2.74, 9.686, 9.644], [0.586, 1.894, 7.509], [5.555, 5.5, 7.658], [1.955, 6.108, 2.295], [1.906, 0.077, 2.47], [4.665, 9.97, 6.372], [2.799, 3.079, 9.483], [8.21, 8.456, 10.238], [5.035, 1.785, 4.672], [10.012, 0.005, 9.038], [3.382, 7.752, 0.934], [2.641, 2.69, 1.593], [7.11, 0.776, 10.007], [4.204, 1.928, 7.492]], "Si": [[7.603, 2.309, 10.006], [5.226, 7.083, 7.494], [9.983, 4.156, 4.071], [5.964, 2.144, 3.382], [3.914, 8.608, 10.024], [6.922, 7.337, 3.734], [1.835, 9.755, 3.919], [10.251, 1.604, 8.923], [1.742, 3.125, 0.323], [9.005, 7.074, 9.938], [3.486, 6.311, 1.739]]}}, "run_times": ["a learned potential's quench at 7 K/ps in LAMMPS, 4 melts to a run, 4 runs (402 atoms): 3,388 to 3,438 s each on 4 vCPUs (AMD EPYC).", "a learned potential's quench of 6 small cells in LAMMPS (78 atoms): 215 s on 4 vCPUs (AMD EPYC).", "r²SCAN relaxation, 6 runs (78 to 83 atoms): 33 to 167 s each on 16 vCPUs (AMD EPYC, Intel Xeon).", "r²SCAN single point, 6 runs (78 to 83 atoms): 6 to 22 s each on 16 vCPUs (AMD EPYC, Intel Xeon).", "HSE06 single point, 6 runs (78 to 83 atoms): 22 to 54 s each on 16 vCPUs (AMD EPYC, Intel Xeon)."]}